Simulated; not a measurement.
{"material": "Pnma SrCaSn(001) on R-3m KLaS₂(10-11)", "family": "junctions of semiconductors and insulators", "design": {"substrate": "KLaS2", "film": "SrCaSn", "fit": 1}, "method": "One abrupt interface between two stoichiometric slabs in vacuum, at 0 K, with the film strained to the substrate. Indices are on the axes of each space group's standard setting. Each crystal was relaxed beforehand in r²SCAN+rVV10 in VASP. The learned potential PET-MAD ranked its faces and endings, and with D3 chose the arrangement, and but for magnetic metals and some other magnets set the film's thinning and inner displacements and each slab's far face, which DFT holds as they are. r²SCAN+rVV10 in our DFT code (PAW, 480 eV, dipole correction) relaxed up to 6 Å on each side of the interface, and the same atoms of each slab alone, for up to three pairs of endings. The values are those of the pair with the highest work of separation less the cost of its two cuts, which is the potential's less what the bare slabs gain in DFT. Band edges are those of the unstrained bulk crystals in HSE06, plus any spin–orbit shift from r²SCAN in VASP, lined up by the atoms' potentials in each slab's middle, and followed to the interface along any field there.", "check_against_measurements": {"summary": "The valence offsets were compared with published measurements on 103 pairs, whatever face was measured, and the conduction offsets on 40, many of them derived from measured gaps. They were 0.91 and 0.93 eV off (root mean square). Half of the valence offsets were within 0.38 eV, but 19 missed by over 1 eV, and the worst by 3.9 eV. Sorted afterwards, those with a face that is said to be made neutral by a partly filled plane, or with a warning of a field, did no better than predicting no change, and those with a gap of over 6 eV were about 1.2 eV off. The work and the dipole are unchecked. About a fifth of the library was added after this comparison: most of its magnets, ordered alloys and semimetals, every crystal of over 24 atoms, and those with Pr, Nd or a noble gas.", "properties": {"valence offset": {"bar": "missed, with a mean error in a change of 0.92 eV, against a bar of 0.35 and 1.76 for predicting no change", "least_change_taken_as_resolved": "0.95 eV"}, "conduction offset": {"bar": "missed, with a mean error in a change of 0.70 eV, against a bar of 0.35 and 1.42 for predicting no change", "least_change_taken_as_resolved": "0.95 eV"}}}, "known_limit": "Our DFT code often warns that a k-mesh, which is shifted off Γ, lacks the crystal's symmetry. For 107 bulk crystals with that warning, the HSE06 gaps were within 0.1 eV of VASP's. Its effect on the slabs is untested.", "warnings": ["Nothing tests how far the two crystals would react in time, or whether this interface could be grown. Other faces, endings or oxygen contents can give very different values."], "caution": "Some of these results are doubtful; see the notes after them.", "substrate": {"formula": "KLaS2", "space_group": "R-3m", "lattice_lengths_A": [4.272, 4.272, 21.785], "face": "(10-11)", "cells_in_the_ending": 2, "outer_planes_before_relaxing": "K, S₂ at 0.9 Å, La₂ at 1.8 Å, S₂ at 2.8 Å", "on_the_relaxed_bare_face": "each element's outermost atom lies at a depth of 0.0 Å for K, 0.8 Å for S and 1.8 Å for La", "hse06_gap_eV": 3.45, "r2scan_rvv10_gap_without_spin_orbit_coupling_eV": 2.95, "spin_orbit_coupling_included": true, "bare_ionisation_energy_eV": 5.24, "bare_electron_affinity_eV": 1.79}, "film": {"formula": "SrCaSn", "space_group": "Pnma", "lattice_lengths_A": [8.417, 5.141, 9.607], "face": "(001)", "cells_in_the_ending": 1, "outer_planes_before_relaxing": "Sr, Sn at 0.7 Å, Ca at 1.1 Å, Ca at 2.4 Å", "on_the_relaxed_bare_face": "each element's outermost atom lies at a depth of 0.0 Å for Sr, 0.7 Å for Sn and 0.9 Å for Ca", "note": "The lattice lengths are the unstrained crystal's, and the bare levels the strained film's.", "hse06_gap_eV": 0.62, "r2scan_rvv10_gap_without_spin_orbit_coupling_eV": 0.57, "spin_orbit_coupling_included": true, "bare_ionisation_energy_eV": 2.68, "bare_electron_affinity_eV": 2.06}, "fit": "3 cells of SrCaSn(001) on 4 of KLaS₂(10-11), with [1-10] along [2-31-1], in 125.9 Å² and 170 atoms; the film is strained by −0.1% and −3.0% in the plane and +1.2% along its normal", "values": {"valence_offset_eV": 3.14, "conduction_offset_eV": 0.32, "work_of_separation_J_per_m2": 0.72, "shortest_distance_across_A": 2.77, "interface_dipole_eV": 0.58, "alignment": "staggered (type II), with the lower conduction edge in KLaS₂ and the higher valence edge in SrCaSn"}, "standard_errors": {}, "definitions": {"valence_offset_eV": "The film's valence edge less the substrate's.", "conduction_offset_eV": "The film's conduction edge less the substrate's.", "work_of_separation_J_per_m2": "The energy to part the interface into two relaxed slabs, with the film still strained.", "shortest_distance_across_A": "The shortest distance between an atom of the substrate and one of the film.", "interface_dipole_eV": "How far joining raises the film's levels against the substrate's, from where a common vacuum level puts them."}, "search": ["the learned potential PET-MAD, with D3's dispersion, relaxed 32 placings, and has a work of separation of 0.79 J/m² for this one", "KLaS₂(10-11) is made neutral by a partly filled outer plane, and ends, before relaxing and in 2 cells of its face, in K, S₂ at 0.9 Å, La₂ at 1.8 Å, S₂ at 2.8 Å", "SrCaSn ends, before relaxing and in one cell of its face, in Sr, Sn at 0.7 Å, Ca at 1.1 Å, Ca at 2.4 Å"], "other_endings": [], "bonding": "shortest distance across 2.77 Å (Ca–S, the film's atom first); contacts within 1.17 times their covalent radii and 0.7 Å of both atoms' shortest: Ca–S 1.6 per nm² at 2.77–2.91 Å, Sr–S 3.2 per nm² at 2.89–3.49 Å, Sn–K 2.4 per nm² at 3.37–3.82 Å, Sn–La 1.6 per nm² at 3.49–3.50 Å, Ca–K 1.6 per nm² at 3.56–3.82 Å", "structure": {"cell_A": [[-6.408, -7.366, 0.0], [10.68, -7.366, 0.0], [0.0, 0.0, 56.0]], "symbols": "K S S La La S S K K S S La La S S K K S S La La S S K K S S La La S S K K S S La La S S K K S S La La S S K K S S La La S S K K S S La La S S K K S S La La S S K K S S La La S S K Sr Sn Ca Ca Sn Sr Sr Sn Ca Ca Sn Sr Sr Sn Ca Ca Sn Sr Sr Sn Ca Ca Sn Sr Sr Sn Ca Ca Sn Sr Sr Sn Ca Ca Sn Sr Sr Sn Ca Ca Sn Sr Sr Sn Ca Ca Sn Sr Sr Sn Ca Ca Sn Sr Sr Sn Ca Ca Sn Sr Sr Sn Ca Ca Sn Sr Sr Sn Ca Ca Sn Sr Sr Sn Ca Ca Sn Sr Sr Sn Ca Ca Sn Sr Sr Sn Ca Ca Sn Sr", "substrate_atoms": 80, "positions_from_the_learned_potential_A": [[-2.18, -2.82, 6.97], [-0.06, -0.76, 7.79], [6.46, -8.05, 7.74], [-4.3, -6.7, 8.73], [0.02, -6.58, 8.8], [-2.17, -4.76, 9.57], [4.3, -12.19, 9.63], [0.03, -2.54, 10.44], [6.37, -9.89, 10.41], [4.29, -7.63, 11.38], [8.53, -7.62, 11.39], [-2.14, -5.83, 12.29], [4.28, -13.21, 12.3], [0.0, -4.13, 13.25], [6.41, -11.49, 13.25], [4.27, -9.22, 14.11], [8.54, -9.22, 14.11], [-2.14, -6.95, 14.98], [4.27, -14.32, 14.98], [0.0, -5.23, 15.94], [-4.27, -5.23, 15.94], [4.27, -10.87, 16.9], [-2.14, -3.51, 16.9], [6.41, -8.6, 17.76], [0.0, -1.24, 17.76], [0.0, -6.33, 18.63], [-4.27, -6.33, 18.63], [4.31, -11.98, 19.56], [-2.16, -4.62, 19.56], [6.44, -10.3, 20.71], [0.0, -2.89, 20.42], [8.6, -8.0, 21.33], [4.23, -7.97, 21.38], [4.21, -13.17, 22.25], [-2.08, -5.76, 22.26], [6.37, -11.65, 23.41], [0.06, -3.92, 23.0], [-1.89, -2.7, 24.63], [4.24, -9.84, 23.89], [6.48, -7.91, 24.32], [-0.04, -10.19, 6.97], [2.08, -8.13, 7.79], [-2.09, -8.05, 7.74], [4.25, -6.7, 8.73], [8.56, -6.58, 8.8], [6.37, -4.76, 9.57], [2.17, -4.83, 9.63], [2.17, -9.9, 10.44], [-2.17, -9.89, 10.41], [-4.26, -7.63, 11.38], [-0.01, -7.62, 11.39], [6.4, -5.83, 12.29], [2.14, -5.84, 12.3], [2.14, -11.49, 13.25], [4.27, -4.13, 13.25], [2.14, -1.86, 14.11], [0.0, -9.22, 14.11], [6.41, -6.95, 14.98], [2.14, -6.95, 14.98], [2.14, -12.6, 15.94], [4.27, -5.23, 15.94], [2.14, -3.51, 16.9], [0.0, -10.87, 16.9], [-2.14, -8.6, 17.76], [2.14, -8.6, 17.76], [8.54, -6.33, 18.63], [4.27, -6.33, 18.63], [2.17, -4.62, 19.54], [6.38, -4.61, 19.54], [-2.15, -10.28, 20.6], [2.11, -10.21, 20.44], [0.05, -7.97, 21.47], [-4.26, -7.93, 21.15], [2.21, -5.78, 22.74], [6.32, -5.65, 22.3], [4.25, -3.78, 23.43], [2.11, -11.33, 22.96], [0.25, -9.61, 24.33], [2.01, -2.07, 23.62], [-2.19, -7.56, 24.79], [3.98, -13.64, 49.03], [-1.37, -1.9, 48.25], [-2.92, -7.74, 48.13], [7.77, -7.07, 46.66], [-4.52, -5.57, 46.37], [0.46, -1.32, 45.55], [-2.04, -7.46, 44.31], [8.69, -6.78, 43.56], [5.34, -13.19, 43.18], [-0.59, -1.66, 41.81], [-3.94, -8.07, 41.42], [6.81, -7.38, 40.71], [4.32, -13.52, 39.42], [-1.45, -1.93, 38.7], [-3.08, -7.8, 38.32], [7.83, -7.05, 36.95], [-4.48, -5.55, 36.56], [0.43, -1.33, 35.85], [-2.06, -7.47, 34.56], [8.69, -6.78, 33.84], [5.34, -13.19, 33.46], [-0.59, -1.66, 32.09], [-3.94, -8.07, 31.7], [6.76, -7.37, 30.94], [4.36, -13.49, 29.7], [-1.34, -1.88, 29.04], [-3.16, -7.88, 28.49], [7.87, -6.98, 27.41], [-4.57, -5.56, 26.78], [0.51, -1.22, 25.94], [2.55, -8.73, 49.03], [1.48, -11.72, 48.25], [6.34, -10.2, 48.13], [-0.06, -9.53, 46.66], [4.74, -8.02, 46.37], [3.3, -11.14, 45.55], [7.22, -9.92, 44.31], [0.86, -9.23, 43.56], [3.92, -8.28, 43.18], [2.26, -11.48, 41.81], [5.31, -10.53, 41.42], [-1.02, -9.83, 40.71], [2.9, -8.61, 39.42], [1.4, -11.75, 38.7], [6.17, -10.25, 38.32], [0.0, -9.51, 36.95], [4.78, -8.0, 36.56], [3.28, -11.15, 35.85], [7.19, -9.92, 34.56], [0.86, -9.23, 33.84], [3.92, -8.28, 33.46], [2.26, -11.48, 32.09], [5.31, -10.53, 31.7], [-1.05, -9.81, 30.91], [2.84, -8.55, 29.75], [1.41, -11.66, 29.05], [6.35, -10.24, 28.67], [-0.24, -9.74, 27.04], [4.91, -7.95, 27.36], [3.58, -10.8, 26.51], [1.13, -3.82, 49.03], [0.06, -6.81, 48.25], [4.91, -5.29, 48.13], [-1.48, -4.62, 46.66], [3.32, -3.11, 46.37], [1.88, -6.23, 45.55], [5.79, -5.01, 44.31], [-0.56, -4.32, 43.56], [2.49, -3.37, 43.18], [0.83, -6.57, 41.81], [3.89, -5.62, 41.42], [-2.44, -4.92, 40.71], [1.47, -3.7, 39.42], [-0.02, -6.84, 38.7], [4.75, -5.34, 38.32], [-1.42, -4.6, 36.95], [3.35, -3.09, 36.56], [1.85, -6.24, 35.85], [5.77, -5.01, 34.56], [-0.56, -4.32, 33.84], [2.49, -3.37, 33.46], [0.83, -6.57, 32.09], [3.89, -5.62, 31.7], [-2.41, -4.98, 30.89], [1.41, -3.8, 29.59], [-0.09, -6.88, 28.75], [4.74, -5.27, 28.61], [-1.56, -4.36, 26.97], [3.13, -3.29, 26.82], [2.24, -6.59, 25.87]], "relaxed_positions_A": [[-2.18, -2.82, 6.97], [-0.06, -0.76, 7.79], [6.46, -8.05, 7.74], [-4.3, -6.7, 8.73], [0.02, -6.58, 8.8], [-2.17, -4.76, 9.57], [4.3, -12.19, 9.63], [0.03, -2.54, 10.44], [6.37, -9.89, 10.41], [4.29, -7.63, 11.38], [8.53, -7.62, 11.39], [-2.14, -5.83, 12.29], [4.28, -13.21, 12.3], [0.0, -4.13, 13.25], [6.41, -11.49, 13.25], [4.27, -9.22, 14.11], [8.54, -9.22, 14.11], [-2.14, -6.95, 14.98], [4.27, -14.32, 14.98], [0.0, -5.23, 15.94], [-4.27, -5.23, 15.94], [4.27, -10.87, 16.9], [-2.14, -3.51, 16.9], [6.41, -8.6, 17.76], [0.0, -1.24, 17.76], [0.0, -6.33, 18.63], [-4.27, -6.33, 18.63], [4.32, -11.97, 19.6], [-2.16, -4.62, 19.6], [6.44, -10.32, 20.69], [-0.0, -2.9, 20.43], [8.59, -8.03, 21.39], [4.24, -7.98, 21.4], [4.21, -13.18, 22.21], [-2.07, -5.77, 22.25], [6.37, -11.71, 23.49], [0.07, -3.92, 23.05], [-1.92, -2.7, 24.61], [4.27, -9.87, 23.86], [6.46, -7.91, 24.34], [-0.04, -10.19, 6.97], [2.08, -8.13, 7.79], [-2.09, -8.05, 7.74], [4.25, -6.7, 8.73], [8.56, -6.58, 8.8], [6.37, -4.76, 9.57], [2.17, -4.83, 9.63], [2.17, -9.9, 10.44], [-2.17, -9.89, 10.41], [-4.26, -7.63, 11.38], [-0.01, -7.62, 11.39], [6.4, -5.83, 12.29], [2.14, -5.84, 12.3], [2.14, -11.49, 13.25], [4.27, -4.13, 13.25], [2.14, -1.86, 14.11], [0.0, -9.22, 14.11], [6.41, -6.95, 14.98], [2.14, -6.95, 14.98], [2.14, -12.6, 15.94], [4.27, -5.23, 15.94], [2.14, -3.51, 16.9], [0.0, -10.87, 16.9], [-2.14, -8.6, 17.76], [2.14, -8.6, 17.76], [8.54, -6.33, 18.63], [4.27, -6.33, 18.63], [2.18, -4.62, 19.61], [6.38, -4.62, 19.58], [-2.12, -10.28, 20.6], [2.12, -10.22, 20.45], [0.07, -7.98, 21.49], [-4.26, -7.94, 21.15], [2.23, -5.74, 22.58], [6.32, -5.65, 22.28], [4.23, -3.79, 23.49], [2.12, -11.34, 22.99], [0.27, -9.61, 24.34], [2.0, -2.05, 23.6], [-2.19, -7.55, 24.85], [3.95, -13.62, 49.03], [-1.39, -1.88, 48.25], [-2.94, -7.73, 48.13], [7.75, -7.05, 46.67], [-4.54, -5.55, 46.37], [0.44, -1.31, 45.55], [-2.06, -7.44, 44.31], [8.67, -6.76, 43.57], [5.32, -13.17, 43.18], [-0.61, -1.64, 41.81], [-3.96, -8.05, 41.42], [6.79, -7.36, 40.71], [4.3, -13.5, 39.42], [-1.47, -1.92, 38.7], [-3.1, -7.78, 38.32], [7.81, -7.03, 36.95], [-4.5, -5.53, 36.56], [0.41, -1.31, 35.85], [-2.08, -7.45, 34.56], [8.67, -6.76, 33.85], [5.32, -13.17, 33.46], [-0.61, -1.64, 32.09], [-3.96, -8.05, 31.7], [6.75, -7.37, 30.99], [4.34, -13.48, 29.73], [-1.36, -1.89, 29.03], [-3.19, -7.87, 28.52], [7.85, -6.98, 27.49], [-4.62, -5.55, 26.74], [0.5, -1.23, 25.95], [2.53, -8.71, 49.03], [1.46, -11.71, 48.25], [6.32, -10.18, 48.13], [-0.08, -9.51, 46.67], [4.72, -8.01, 46.37], [3.28, -11.13, 45.55], [7.2, -9.9, 44.31], [0.84, -9.21, 43.57], [3.9, -8.26, 43.18], [2.24, -11.46, 41.81], [5.29, -10.51, 41.42], [-1.04, -9.82, 40.71], [2.88, -8.59, 39.42], [1.38, -11.74, 38.7], [6.15, -10.23, 38.32], [-0.02, -9.49, 36.95], [4.76, -7.98, 36.56], [3.26, -11.13, 35.85], [7.17, -9.91, 34.56], [0.84, -9.21, 33.85], [3.9, -8.26, 33.46], [2.24, -11.46, 32.09], [5.29, -10.51, 31.7], [-1.06, -9.79, 30.98], [2.84, -8.53, 29.78], [1.39, -11.64, 29.03], [6.31, -10.23, 28.68], [-0.25, -9.73, 27.06], [4.89, -7.92, 27.33], [3.53, -10.76, 26.51], [1.11, -3.8, 49.03], [0.03, -6.8, 48.25], [4.89, -5.27, 48.13], [-1.51, -4.6, 46.67], [3.3, -3.1, 46.37], [1.86, -6.22, 45.55], [5.77, -4.99, 44.31], [-0.58, -4.3, 43.57], [2.47, -3.35, 43.18], [0.81, -6.55, 41.81], [3.87, -5.6, 41.42], [-2.46, -4.9, 40.71], [1.45, -3.68, 39.42], [-0.05, -6.83, 38.7], [4.73, -5.32, 38.32], [-1.44, -4.58, 36.95], [3.33, -3.07, 36.56], [1.83, -6.22, 35.85], [5.75, -5.0, 34.56], [-0.58, -4.3, 33.85], [2.47, -3.35, 33.46], [0.81, -6.55, 32.09], [3.87, -5.6, 31.7], [-2.43, -4.95, 30.97], [1.39, -3.79, 29.6], [-0.12, -6.87, 28.7], [4.74, -5.25, 28.66], [-1.61, -4.34, 27.0], [3.12, -3.3, 26.77], [2.18, -6.56, 25.97]], "largest_force_eV_per_A": 0.016}, "notes_on_the_results": {"warnings": ["KLaS₂'s bare levels, and so the dipole, are those of its partly filled plane, and may be far from a real surface's. So may the line-up, where the crystals hardly bond."]}, "run_times": ["structure search with the learned potential PET-MAD and D3 (170 atoms): 194 s on 16 vCPUs (AMD EPYC).", "r²SCAN+rVV10 potentials and edges of a bulk crystal in our DFT code, 2 runs (4 to 12 atoms): 7 to 11 s each on 16 vCPUs (AMD EPYC).", "HSE06 band edges of a bulk crystal in our DFT code, 2 runs (4 to 12 atoms): 8 to 14 s each on 16 vCPUs (AMD EPYC).", "r²SCAN+rVV10 relaxation of a slab in our DFT code, 3 runs (80 to 170 atoms): 90 to 580 s each on 16 vCPUs (AMD EPYC, Intel Xeon).", "r²SCAN+rVV10 single point of a slab in our DFT code, 3 runs (80 to 170 atoms): 41 to 272 s each on 16 vCPUs (AMD EPYC, Intel Xeon)."]}